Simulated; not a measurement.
{"formula": "RaTaF7", "space_group": "P2_1/m", "property": "orbital make-up of the electronic states", "method": {"name": "r²SCAN, with Löwdin's projections of the states", "program": "our DFT code", "known_error": "In our tests on 61 crystals, our DFT code and VASP agreed within 0.05 eV on a centre and 1 point on a share nine times in ten, but another choice of orbitals often changes a share by 10 to 60% of itself, and typically moves a centre by 0.1 eV, or by 0.3 for an early metal's d and 0.7 for a metal's p."}, "notes": ["Our DFT code projects the states on free atoms' orbitals, made orthogonal by Löwdin's method, and our own script averages over energy, so counts and shares are approximate.", "A shell's centre is the mean energy of the middle 80% of its filled states, over all its element's atoms, and its marks are the means around their 10% and 90% points. Its count includes its share of the bonds, so a formally empty shell has one too.", "What a shell has below the lowest energy that is counted, as in the 2s bands of N, O and F, is left out, so its count can be short.", "Energies are from the valence-band top, and states are counted down to −12 eV. A shell may have gaps between its marks, so its centre is a mean and needn't be a level. Weight in a distant band can pull a mark far out, and the centre too.", "The shares of the highest filled and the lowest empty state are means over any states that are degenerate with them. Those within 0.3 eV can differ, since a flatter band nearby can outweigh that state.", "The rest of the states lies in shells that aren't named, such as most elements' outer s, or in no orbital, as between the atoms. Most metals' empty p shells aren't projected on, so their neighbours' counts and shares take in part of that weight.", "The empty d shell of Ra is projected on for the shares, and not for the counts.", "The d shell of Ra is wide enough to take in part of the neighbours' states, so its weight in the filled states can be too high.", "These states are calculated without spin–orbit coupling, which would split Ta 5d.", "The remaining notes are on the crystal's structure and ground state.", "Nearly all the compounds of Ra from which the hull is built are copies of like elements' compounds, so a missing competing phase is likelier than usual.", "The gap of a halide in r²SCAN is typically 25 to 35% too narrow, by our tests."], "caution": "The crystal's structure or ground state is in some doubt; see the notes after the results.", "structure": {"cell": {"a": 5.047, "b": 7.655, "c": 7.154, "beta": 94.02}, "sites": [["Ra", "2e", 0.0354, 0.25, 0.3073], ["Ta", "2e", 0.4539, 0.25, 0.7822], ["F", "2e", 0.1536, 0.25, 0.935], ["F", "2e", 0.6122, 0.25, 0.0409], ["F", "2e", 0.5823, 0.25, 0.5252], ["F", "4f", 0.2026, 0.0819, 0.6476], ["F", "4f", 0.3356, 0.541, 0.2082]], "relaxed_in": "r²SCAN", "starting_structure": "a guess, made by putting other elements into another crystal's structure, with its cell estimated from like compounds, by learned potentials and a fit to DFT's volumes"}, "values": {"filled_shells": {"Ta 5d": {"electrons_per_atom": 2.0, "centre_eV": -3.35, "lower_mark_eV": -3.7, "upper_mark_eV": -2.9}, "F 2p": {"electrons_per_atom": 5.6, "centre_eV": -1.65, "lower_mark_eV": -3.5, "upper_mark_eV": -0.3}}, "shares_within_0.3_eV_of_the_valence_band_top_percent": {"F 2p": 99, "the rest": 1}, "shares_within_0.3_eV_of_the_conduction_band_bottom_percent": {"Ta 5d": 74, "F 2p": 19, "Ra 6d": 2, "the rest": 4}, "shares_of_the_highest_filled_state_percent": {"F 2p": 100}, "shares_of_the_lowest_empty_state_percent": {"Ta 5d": 73, "F 2p": 17, "Ra 6d": 5, "the rest": 5}}, "ground_state": {"method": "r²SCAN", "program": "our DFT code", "energy_above_hull_meV_per_atom": 12, "magnetic_order": "none"}, "notes_on_the_results": {"notes": ["The remaining notes are on the crystal's structure and ground state.", "The crystal lies 12 meV per atom above another structure of this formula, one built by analogy with a form of BaTaF₇, in space group Pa-3."]}, "run_times": {"this_property": ["Our DFT code, r²SCAN single point with density of states, 2 runs (18 atoms, 80 k-points, 704-point k-mesh for the density of states): 63 to 67 s each on 16 vCPUs (Intel Xeon).", "Of these, the runs added for the analysis of the shells (methods run: r²SCAN) used 18 vCPU-minutes.", "Of these, the runs added for the analysis of the band edges (methods run: r²SCAN) used 17 vCPU-minutes.", "A calculation may also rest on runs that weren't added for it."]}}